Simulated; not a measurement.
{"material": "I-43m Li₃NbO₄(110) on R-3m RbLaSe₂(10-11)", "family": "junctions of semiconductors and insulators", "design": {"substrate": "RbLaSe2", "film": "Li3NbO4", "fit": 1}, "method": "One abrupt interface between two stoichiometric slabs in vacuum, at 0 K, with the film strained to the substrate. Indices are on the axes of each space group's standard setting. Each crystal was relaxed beforehand in r²SCAN+rVV10 in VASP. The learned potential PET-MAD ranked its faces and endings, and with D3 chose the arrangement, and but for magnetic metals and some other magnets set the film's thinning and inner displacements and each slab's far face, which DFT holds as they are. r²SCAN+rVV10 in our DFT code (PAW, 480 eV, dipole correction) relaxed up to 6 Å on each side of the interface, and the same atoms of each slab alone, for up to three pairs of endings. The values are those of the pair with the highest work of separation less the cost of its two cuts, which is the potential's less what the bare slabs gain in DFT. Band edges are those of the unstrained bulk crystals in HSE06, plus any spin–orbit shift from r²SCAN in VASP, lined up by the atoms' potentials in each slab's middle, and followed to the interface along any field there.", "check_against_measurements": {"summary": "The valence offsets were compared with published measurements on 103 pairs, whatever face was measured, and the conduction offsets on 40, many of them derived from measured gaps. They were 0.91 and 0.93 eV off (root mean square). Half of the valence offsets were within 0.38 eV, but 19 missed by over 1 eV, and the worst by 3.9 eV. Sorted afterwards, those with a face that is said to be made neutral by a partly filled plane, or with a warning of a field, did no better than predicting no change, and those with a gap of over 6 eV were about 1.2 eV off. The work and the dipole are unchecked. About a fifth of the library was added after this comparison: most of its magnets, ordered alloys and semimetals, every crystal of over 24 atoms, and those with Pr, Nd or a noble gas.", "properties": {"valence offset": {"bar": "missed, with a mean error in a change of 0.92 eV, against a bar of 0.35 and 1.76 for predicting no change", "least_change_taken_as_resolved": "0.95 eV"}, "conduction offset": {"bar": "missed, with a mean error in a change of 0.70 eV, against a bar of 0.35 and 1.42 for predicting no change", "least_change_taken_as_resolved": "0.95 eV"}}}, "known_limit": "Our DFT code often warns that a k-mesh, which is shifted off Γ, lacks the crystal's symmetry. For 107 bulk crystals with that warning, the HSE06 gaps were within 0.1 eV of VASP's. Its effect on the slabs is untested.", "warnings": ["Only those faces of Li₃NbO₄ that have small cells were tried, so it may have one of lower energy.", "Nothing tests how far the two crystals would react in time, or whether this interface could be grown. Other faces, endings or oxygen contents can give very different values."], "caution": "Some of these results are doubtful; see the notes after them.", "substrate": {"formula": "RbLaSe2", "space_group": "R-3m", "lattice_lengths_A": [4.443, 4.443, 23.658], "face": "(10-11)", "cells_in_the_ending": 2, "outer_planes_before_relaxing": "Rb, Se₂ at 0.9 Å, La₂ at 1.9 Å, Se₂ at 2.9 Å", "on_the_relaxed_bare_face": "each element's outermost atom lies at a depth of 0.0 Å for Rb, 0.9 Å for Se and 2.0 Å for La", "hse06_gap_eV": 2.87, "r2scan_rvv10_gap_without_spin_orbit_coupling_eV": 2.58, "spin_orbit_coupling_included": true, "bare_ionisation_energy_eV": 4.77, "bare_electron_affinity_eV": 1.9}, "film": {"formula": "Li3NbO4", "space_group": "I-43m", "lattice_lengths_A": [8.359, 8.359, 8.359], "face": "(110)", "cells_in_the_ending": 1, "outer_planes_before_relaxing": "Li₂O₂, Li₃NbO₃ at 1.4 Å, O at 1.5 Å, Li₂Nb₂O₄ at 2.9 Å (the cut goes through a plane of Li₄O₄, and leaves it partly filled, with Li₂O₂)", "on_the_relaxed_bare_face": "each element's outermost atom lies at a depth of 0.0 Å for O, 0.2 Å for Li and 1.0 Å for Nb", "note": "The lattice lengths are the unstrained crystal's, and the bare levels the strained film's.", "hse06_gap_eV": 5.48, "r2scan_rvv10_gap_without_spin_orbit_coupling_eV": 4.44, "spin_orbit_coupling_included": true, "bare_ionisation_energy_eV": 7.09, "bare_electron_affinity_eV": 1.61}, "fit": "3 cells of Li₃NbO₄(110) on 4 of RbLaSe₂(10-11), with [001] along [01-1-1], in 142.0 Å² and 368 atoms; the film is strained by +0.1% and −4.3% in the plane and +1.1% along its normal", "values": {"valence_offset_eV": -2.02, "conduction_offset_eV": 0.6, "work_of_separation_J_per_m2": 0.5, "shortest_distance_across_A": 2.43, "interface_dipole_eV": 0.3, "alignment": "straddling (type I), with the lower conduction edge in RbLaSe₂ and the higher valence edge in RbLaSe₂"}, "standard_errors": {"work_of_separation_J_per_m2": 0.07, "valence_offset_eV": 0.04, "conduction_offset_eV": 0.04, "interface_dipole_eV": 0.01, "shortest_distance_across_A": 0.03}, "definitions": {"valence_offset_eV": "The film's valence edge less the substrate's.", "conduction_offset_eV": "The film's conduction edge less the substrate's.", "work_of_separation_J_per_m2": "The energy to part the interface into two relaxed slabs, with the film still strained.", "shortest_distance_across_A": "The shortest distance between an atom of the substrate and one of the film.", "interface_dipole_eV": "How far joining raises the film's levels against the substrate's, from where a common vacuum level puts them.", "standard_errors": "Rough allowances for tied endings, a field in a slab, charge in r²SCAN's bands or a semimetal's gap on the k-mesh. They aren't statistical, and leave out the method's own error."}, "search": ["the learned potential PET-MAD, with D3's dispersion, relaxed 32 placings of 2 pairs of endings, and has a work of separation of 0.62 J/m² for this one", "RbLaSe₂(10-11) is made neutral by a partly filled outer plane, and ends, before relaxing and in 2 cells of its face, in Rb, Se₂ at 0.9 Å, La₂ at 1.9 Å, Se₂ at 2.9 Å", "Li₃NbO₄ ends, before relaxing and in one cell of its face, in Li₂O₂, Li₃NbO₃ at 1.4 Å, O at 1.5 Å, Li₂Nb₂O₄ at 2.9 Å (the cut goes through a plane of Li₄O₄, and leaves it partly filled, with Li₂O₂)"], "other_endings": ["in the same DFT with Li₃NbO₄ ending in Li₂O₂, Li₃NbO₃ at 1.5 Å, O at 1.7 Å (the cut goes through a plane of Li₄O₄, and leaves it partly filled, with Li₂O₂), which ranks 0.02 J/m² behind: valence offset −2.09 eV, conduction offset +0.52 eV, dipole +0.33 eV and work of separation 0.64 J/m², with a bare ionisation energy of 7.19 eV for Li₃NbO₄ and O–La nearest across (its joined cell's furthest atom, of Se, moved 1.71 Å; less sure, for a rearranged joined cell)", "another pair of endings ties with the first, in this ranking or in the potential's alone, so its values could have come first"], "bonding": "shortest distance across 2.43 Å (O–La, the film's atom first); contacts within 1.17 times their covalent radii and 0.7 Å of both atoms' shortest: O–La 1.4 per nm² at 2.43–2.83 Å, Li–Se 4.9 per nm² at 2.45–2.89 Å, O–Rb 4.9 per nm² at 2.78–3.25 Å, Li–Rb 3.5 per nm² at 2.88–3.46 Å", "structure": {"cell_A": [[-2.221, 7.99, 0.0], [-15.55, -7.99, 0.0], [0.0, 0.0, 50.4]], "symbols": "Rb Se Se La La Se Se Rb Rb Se Se La La Se Se Rb Rb Se Se La La Se Se Rb Rb Se Se La La Se Se Rb Rb Se Se La La Se Se Rb Rb Se Se La La Se Se Rb Rb Se Se La La Se Se Rb Rb Se Se La La Se Se Rb Rb Se Se La La Se Se Rb Rb Se Se La La Se Se Rb O O Li Li Nb Li Li O Li O O O Li Li Nb Nb O O O O O O O Li O Li Li Nb Li Li O O O O Li Li Nb Li Li O Li O O O Li Li Nb Nb O O O O O O O Li O Li Li Nb Li Li O O O O Li Li Nb Li Li O Li O O O Li Li Nb Nb O O O O O O O Li O Li Li Nb Li Li O O O O Li Li Nb Li Li O Li O O O Li Li Nb Nb O O O O O O O Li O Li Li Nb Li Li O O O O Li Li Nb Li Li O Li O O O Li Li Nb Nb O O O O O O O Li O Li Li Nb Li Li O O O O Li Li Nb Li Li O Li O O O Li Li Nb Nb O O O O O O O Li O Li Li Nb Li Li O O O O Li Li Nb Li Li O Li O O O Li Li Nb Nb O O O O O O O Li O Li Li Nb Li Li O O O O Li Li Nb Li Li O Li O O O Li Li Nb Nb O O O O O O O Li O Li Li Nb Li Li O O O O Li Li Nb Li Li O Li O O O Li Li Nb Nb O O O O O O O Li O Li Li Nb Li Li O O", "substrate_atoms": 80, "positions_from_the_learned_potential_A": [[-4.48, 5.14, 6.51], [-2.26, 7.45, 7.44], [-4.4, -0.47, 7.41], [-6.68, 0.95, 8.52], [-2.2, 1.04, 8.56], [-4.47, 2.96, 9.37], [-8.86, 2.89, 9.41], [-2.17, 5.42, 10.22], [-6.71, 5.44, 10.21], [-6.65, -0.03, 11.26], [-2.23, -0.03, 11.27], [-4.44, 1.83, 12.2], [-8.89, 1.83, 12.2], [-2.22, 3.63, 13.2], [-6.66, 3.63, 13.2], [-6.66, -1.85, 14.1], [-4.44, 6.14, 14.1], [-4.44, 0.65, 14.99], [-8.89, 0.65, 14.99], [-2.22, 2.45, 15.99], [-6.66, 2.45, 15.99], [-8.89, 4.25, 17.0], [-4.44, 4.25, 17.0], [-4.44, -1.24, 17.89], [-2.22, 6.75, 17.89], [-2.22, 1.27, 18.79], [-6.66, 1.27, 18.79], [-8.9, 3.06, 19.85], [-4.45, 3.02, 19.79], [-6.68, 4.68, 20.88], [-2.15, 4.77, 20.88], [-2.1, -0.79, 21.6], [-6.69, -0.78, 21.81], [-9.15, 1.89, 22.57], [-4.35, 1.54, 22.42], [-6.66, 3.07, 23.66], [-2.26, 3.36, 23.45], [-4.55, 4.98, 24.1], [-6.35, -2.87, 24.77], [-4.11, -0.46, 25.13], [-11.14, -2.85, 6.51], [-8.93, -0.54, 7.44], [-13.28, -0.47, 7.41], [-15.57, 0.95, 8.52], [-11.09, 1.04, 8.56], [-11.14, -5.03, 9.37], [-15.52, -5.1, 9.41], [-8.84, -2.57, 10.22], [-13.37, -2.55, 10.21], [-15.54, -0.03, 11.26], [-11.12, -0.03, 11.27], [-13.33, 1.83, 12.2], [-15.55, -6.16, 12.2], [-8.89, -4.36, 13.2], [-13.33, -4.36, 13.2], [-15.55, -1.85, 14.1], [-11.11, -1.85, 14.1], [-13.33, 0.65, 14.99], [-15.55, -7.34, 14.99], [-11.11, 2.45, 15.99], [-13.33, -5.54, 15.99], [-15.55, -3.74, 17.0], [-11.11, -3.74, 17.0], [-13.33, -1.24, 17.89], [-8.89, -1.24, 17.89], [-11.11, 1.27, 18.79], [-13.33, -6.72, 18.79], [-15.52, -4.97, 19.8], [-11.14, -4.9, 19.8], [-13.38, -3.13, 20.82], [-8.91, -3.09, 20.83], [-11.17, -0.53, 21.42], [-15.52, -0.77, 22.47], [-15.46, -6.25, 22.35], [-13.29, 2.09, 22.65], [-13.26, -4.23, 23.62], [-8.85, -4.02, 23.68], [-11.62, -1.86, 24.16], [-15.58, -4.62, 25.41], [-13.3, 0.77, 25.53], [-3.21, 6.61, 43.85], [-15.85, -0.62, 43.89], [-13.91, -6.79, 43.7], [-1.59, 0.36, 43.68], [-17.27, -1.06, 42.84], [-13.27, -4.4, 42.32], [-3.48, 2.23, 42.41], [-15.57, -7.1, 42.64], [-16.1, -5.27, 42.2], [-12.83, -6.35, 42.32], [-2.83, 0.34, 42.35], [-16.73, -2.99, 42.31], [-1.36, 0.71, 40.98], [-14.32, -6.62, 41.01], [-15.09, -2.77, 40.97], [-2.71, 4.42, 40.95], [-11.84, -4.11, 40.99], [-4.83, 1.84, 41.0], [-2.01, 2.67, 41.0], [-14.79, -4.64, 41.01], [-16.72, -2.97, 39.59], [-2.87, 0.28, 39.52], [-12.76, -6.37, 39.5], [-16.11, -5.19, 39.49], [-15.55, -7.11, 39.52], [-3.26, 2.24, 39.3], [-13.44, -4.44, 39.35], [-17.28, -0.91, 39.32], [-1.55, 0.6, 38.08], [-14.08, -6.63, 38.07], [-15.89, -0.73, 38.07], [-3.05, 6.6, 38.08], [-1.93, 2.6, 37.92], [-14.78, -4.72, 37.93], [-4.08, 0.03, 37.93], [-13.76, 1.93, 37.92], [-16.16, -4.91, 36.68], [-3.45, 2.22, 36.63], [-13.26, -4.4, 36.66], [-16.66, -3.11, 36.49], [-17.22, -1.19, 36.48], [-2.77, 0.29, 36.45], [-12.86, -6.37, 36.45], [-15.61, -6.96, 36.38], [-13.6, 2.12, 35.01], [-4.32, 0.12, 35.01], [-13.97, -6.78, 35.01], [-1.59, 0.41, 35.01], [-1.83, 2.54, 35.01], [-14.82, -4.8, 35.01], [-3.1, 6.67, 35.01], [-15.92, -0.64, 35.01], [-15.61, -6.96, 33.64], [-12.85, -6.37, 33.57], [-2.77, 0.29, 33.57], [-17.22, -1.19, 33.54], [-16.66, -3.11, 33.53], [-13.26, -4.4, 33.36], [-3.45, 2.22, 33.4], [-16.17, -4.91, 33.34], [-13.76, 1.93, 32.1], [-4.08, 0.03, 32.09], [-14.78, -4.72, 32.1], [-1.94, 2.6, 32.1], [-3.05, 6.59, 31.94], [-15.89, -0.73, 31.95], [-14.08, -6.63, 31.96], [-1.54, 0.6, 31.94], [-17.28, -0.89, 30.72], [-13.47, -4.44, 30.7], [-3.25, 2.26, 30.72], [-15.56, -7.09, 30.56], [-16.11, -5.18, 30.56], [-12.77, -6.37, 30.55], [-2.88, 0.28, 30.47], [-16.71, -2.97, 30.47], [-1.35, 0.75, 29.1], [-14.34, -6.6, 29.1], [-3.99, -0.07, 29.01], [-2.69, 4.44, 29.12], [-11.86, -4.15, 29.02], [-4.82, 1.87, 29.02], [-2.0, 2.68, 29.05], [-14.79, -4.64, 29.07], [-16.73, -2.9, 27.79], [-2.84, 0.4, 27.62], [-12.83, -6.39, 27.72], [-16.08, -5.23, 27.81], [-15.52, -7.14, 27.66], [-3.42, 2.31, 27.64], [-13.43, -4.47, 27.63], [-17.24, -1.01, 27.26], [-1.39, 0.61, 26.47], [-14.18, -6.63, 26.41], [-15.84, -0.5, 26.15], [-3.17, 6.8, 26.24], [-7.65, 1.28, 43.85], [-4.74, 2.04, 43.89], [-5.03, 3.86, 43.7], [-8.26, 3.02, 43.68], [-6.17, 1.61, 42.84], [-4.38, 6.25, 42.32], [-7.93, -3.1, 42.41], [-6.68, 3.55, 42.64], [-7.22, 5.38, 42.2], [-3.94, 4.3, 42.32], [-9.49, 3.0, 42.35], [-5.62, -0.33, 42.31], [-8.03, 3.38, 40.98], [-5.44, 4.03, 41.01], [-3.98, -0.11, 40.97], [-7.15, -0.91, 40.95], [-2.96, 6.54, 40.99], [-9.27, -3.48, 41.0], [-6.45, -2.66, 41.0], [-5.91, 6.01, 41.01], [-5.62, -0.31, 39.59], [-9.53, 2.94, 39.52], [-3.88, 4.28, 39.5], [-5.0, -2.53, 39.49], [-6.67, 3.55, 39.52], [-7.7, -3.08, 39.3], [-4.56, 6.21, 39.35], [-6.17, 1.75, 39.32], [-8.21, 3.27, 38.08], [-5.19, 4.03, 38.07], [-4.78, 1.93, 38.07], [-7.49, 1.27, 38.08], [-6.38, -2.73, 37.92], [-5.89, 5.93, 37.93], [-10.75, 2.7, 37.93], [-2.65, 4.6, 37.92], [-5.06, -2.24, 36.68], [-7.89, -3.1, 36.63], [-4.37, 6.25, 36.66], [-5.56, -0.45, 36.49], [-6.12, 1.47, 36.48], [-9.44, 2.96, 36.45], [-3.97, 4.29, 36.45], [-6.73, 3.69, 36.38], [-2.49, 4.78, 35.01], [-10.98, 2.78, 35.01], [-5.08, 3.87, 35.01], [-8.26, 3.07, 35.01], [-6.27, -2.78, 35.01], [-5.94, 5.85, 35.01], [-7.54, 1.35, 35.01], [-4.81, 2.02, 35.01], [-6.73, 3.69, 33.64], [-3.97, 4.29, 33.57], [-9.44, 2.96, 33.57], [-6.12, 1.47, 33.54], [-5.56, -0.45, 33.53], [-4.37, 6.25, 33.36], [-7.89, -3.11, 33.4], [-5.06, -2.24, 33.34], [-2.66, 4.6, 32.1], [-10.75, 2.7, 32.09], [-5.89, 5.93, 32.1], [-6.38, -2.73, 32.1], [-7.49, 1.27, 31.94], [-4.78, 1.94, 31.95], [-5.19, 4.03, 31.96], [-8.21, 3.27, 31.94], [-6.16, 1.75, 30.7], [-4.55, 6.24, 30.68], [-7.68, -3.04, 30.68], [-6.68, 3.54, 30.49], [-5.0, -2.49, 30.5], [-3.89, 4.29, 30.54], [-9.53, 2.97, 30.47], [-5.64, -0.29, 30.34], [-8.02, 3.41, 29.04], [-5.43, 4.09, 29.04], [-10.64, 2.56, 29.03], [-7.18, -0.89, 28.93], [-2.97, 6.56, 29.09], [-9.29, -3.51, 28.96], [-6.47, -2.63, 28.92], [-5.94, 6.05, 28.94], [-5.63, -0.24, 27.61], [-9.5, 2.94, 27.62], [-3.91, 4.33, 27.74], [-5.03, -2.57, 27.69], [-6.63, 3.58, 27.5], [-7.85, -3.11, 27.32], [-4.34, 6.27, 27.7], [-6.15, 1.74, 27.18], [-8.23, 3.26, 26.38], [-4.89, 4.0, 26.29], [-4.69, 2.11, 26.12], [-7.46, 1.59, 25.88], [-12.09, -4.04, 43.85], [-9.18, -3.29, 43.89], [-9.47, -1.47, 43.7], [-12.7, -2.3, 43.68], [-10.61, -3.72, 42.84], [-8.82, 0.92, 42.32], [-14.59, -0.43, 42.41], [-11.13, -1.77, 42.64], [-11.66, 0.05, 42.2], [-8.39, -1.03, 42.32], [-13.94, -2.33, 42.35], [-12.29, 2.34, 42.31], [-12.47, -1.95, 40.98], [-9.88, -1.29, 41.01], [-10.65, 2.56, 40.97], [-13.81, 1.75, 40.95], [-7.4, 1.22, 40.99], [-15.94, -0.82, 41.0], [-13.11, 0.0, 41.0], [-10.35, 0.68, 41.01], [-12.28, 2.36, 39.59], [-13.97, -2.38, 39.52], [-8.32, -1.05, 39.5], [-11.66, 0.14, 39.49], [-11.11, -1.78, 39.52], [-14.36, -0.42, 39.3], [-9.0, 0.89, 39.35], [-10.61, -3.58, 39.32], [-12.65, -2.06, 38.08], [-9.64, -1.3, 38.07], [-9.22, -3.39, 38.07], [-11.93, -4.06, 38.08], [-13.04, -0.06, 37.92], [-10.34, 0.6, 37.93], [-15.19, -2.63, 37.93], [-7.1, -0.73, 37.92], [-11.72, 0.42, 36.68], [-14.55, -0.44, 36.63], [-8.82, 0.93, 36.66], [-12.22, 2.21, 36.49], [-10.56, -3.86, 36.48], [-13.88, -2.37, 36.45], [-8.41, -1.04, 36.45], [-11.17, -1.63, 36.38], [-6.93, -0.54, 35.01], [-15.42, -2.55, 35.01], [-9.53, -1.45, 35.01], [-12.7, -2.25, 35.01], [-12.94, -0.12, 35.01], [-10.38, 0.53, 35.01], [-11.99, -3.98, 35.01], [-9.25, -3.3, 35.01], [-11.17, -1.64, 33.64], [-8.41, -1.04, 33.57], [-13.88, -2.37, 33.57], [-10.56, -3.86, 33.54], [-12.22, 2.21, 33.53], [-8.82, 0.93, 33.36], [-14.55, -0.44, 33.4], [-11.72, 0.42, 33.34], [-7.1, -0.73, 32.1], [-15.19, -2.63, 32.09], [-10.34, 0.6, 32.1], [-13.04, -0.06, 32.1], [-11.93, -4.06, 31.94], [-9.23, -3.39, 31.95], [-9.64, -1.3, 31.96], [-12.65, -2.06, 31.94], [-10.61, -3.6, 30.71], [-9.01, 0.87, 30.66], [-14.38, -0.45, 30.74], [-11.1, -1.8, 30.48], [-11.65, 0.12, 30.55], [-8.31, -1.05, 30.41], [-13.95, -2.39, 30.52], [-12.27, 2.36, 30.41], [-12.51, -2.01, 29.1], [-9.84, -1.37, 29.0], [-15.09, -2.78, 29.08], [-13.83, 1.73, 29.1], [-7.41, 1.24, 28.93], [-15.9, -0.81, 29.1], [-13.11, -0.02, 29.03], [-10.34, 0.68, 29.02], [-12.3, 2.29, 27.69], [-13.93, -2.33, 27.7], [-8.44, -1.0, 27.55], [-11.6, -0.1, 27.96], [-11.13, -1.92, 27.49], [-14.62, -0.47, 27.73], [-8.86, 0.98, 27.59], [-10.69, -3.78, 27.24], [-12.72, -2.37, 26.32], [-9.64, -1.52, 26.11], [-9.31, -3.49, 26.0], [-12.12, -4.25, 26.16]], "relaxed_positions_A": [[-4.48, 5.14, 6.51], [-2.26, 7.45, 7.44], [-4.4, -0.47, 7.41], [-6.68, 0.95, 8.52], [-2.2, 1.04, 8.56], [-4.47, 2.96, 9.37], [-8.86, 2.89, 9.41], [-2.17, 5.42, 10.22], [-6.71, 5.44, 10.21], [-6.65, -0.03, 11.26], [-2.23, -0.03, 11.27], [-4.44, 1.83, 12.2], [-8.89, 1.83, 12.2], [-2.22, 3.63, 13.2], [-6.66, 3.63, 13.2], [-6.66, -1.85, 14.1], [-4.44, 6.14, 14.1], [-4.44, 0.65, 14.99], [-8.89, 0.65, 14.99], [-2.22, 2.45, 15.99], [-6.66, 2.45, 15.99], [-8.89, 4.25, 17.0], [-4.44, 4.25, 17.0], [-4.44, -1.24, 17.89], [-2.22, 6.75, 17.89], [-2.22, 1.27, 18.79], [-6.66, 1.27, 18.79], [-8.92, 3.07, 19.82], [-4.44, 3.03, 19.76], [-6.68, 4.74, 20.86], [-2.16, 4.81, 20.86], [-2.11, -0.76, 21.6], [-6.73, -0.71, 21.84], [-9.17, 1.97, 22.6], [-4.36, 1.59, 22.45], [-6.67, 3.26, 23.52], [-2.23, 3.39, 23.45], [-4.5, 5.04, 24.13], [-6.36, -2.83, 24.85], [-4.13, -0.43, 25.16], [-11.14, -2.85, 6.51], [-8.93, -0.54, 7.44], [-13.28, -0.47, 7.41], [-15.57, 0.95, 8.52], [-11.09, 1.04, 8.56], [-11.14, -5.03, 9.37], [-15.52, -5.1, 9.41], [-8.84, -2.57, 10.22], [-13.37, -2.55, 10.21], [-15.54, -0.03, 11.26], [-11.12, -0.03, 11.27], [-13.33, 1.83, 12.2], [-15.55, -6.16, 12.2], [-8.89, -4.36, 13.2], [-13.33, -4.36, 13.2], [-15.55, -1.85, 14.1], [-11.11, -1.85, 14.1], [-13.33, 0.65, 14.99], [-15.55, -7.34, 14.99], [-11.11, 2.45, 15.99], [-13.33, -5.54, 15.99], [-15.55, -3.74, 17.0], [-11.11, -3.74, 17.0], [-13.33, -1.24, 17.89], [-8.89, -1.24, 17.89], [-11.11, 1.27, 18.79], [-13.33, -6.72, 18.79], [-15.52, -4.94, 19.77], [-11.12, -4.88, 19.78], [-13.36, -3.11, 20.83], [-8.91, -3.05, 20.82], [-11.16, -0.49, 21.45], [-15.47, -0.6, 21.86], [-15.45, -6.21, 22.36], [-13.29, 2.12, 22.66], [-13.28, -4.23, 23.63], [-8.92, -3.93, 23.71], [-11.52, -1.88, 24.19], [-15.57, -4.7, 25.49], [-13.33, 0.74, 25.51], [-3.2, 6.59, 43.92], [-15.84, -0.65, 43.95], [-13.91, -6.82, 43.76], [-1.59, 0.34, 43.75], [-17.27, -1.08, 42.9], [-13.26, -4.43, 42.38], [-3.48, 2.21, 42.47], [-15.57, -7.12, 42.7], [-16.1, -5.3, 42.26], [-12.83, -6.38, 42.38], [-2.83, 0.31, 42.42], [-16.73, -3.01, 42.38], [-1.36, 0.69, 41.04], [-14.32, -6.64, 41.07], [-15.09, -2.79, 41.04], [-2.7, 4.39, 41.01], [-11.84, -4.14, 41.05], [-4.83, 1.82, 41.06], [-2.0, 2.64, 41.06], [-14.79, -4.67, 41.07], [-16.72, -2.99, 39.66], [-2.86, 0.25, 39.59], [-12.76, -6.4, 39.56], [-16.1, -5.22, 39.55], [-15.55, -7.13, 39.59], [-3.25, 2.22, 39.37], [-13.44, -4.46, 39.41], [-17.27, -0.94, 39.38], [-1.54, 0.58, 38.14], [-14.08, -6.65, 38.13], [-15.89, -0.75, 38.14], [-3.04, 6.57, 38.15], [-1.93, 2.58, 37.98], [-14.78, -4.75, 37.99], [-4.08, 0.01, 38.0], [-13.76, 1.91, 37.98], [-16.16, -4.93, 36.75], [-3.44, 2.2, 36.69], [-13.26, -4.42, 36.73], [-16.66, -3.14, 36.55], [-17.22, -1.22, 36.54], [-2.77, 0.27, 36.52], [-12.85, -6.39, 36.52], [-15.61, -6.98, 36.44], [-13.59, 2.1, 35.07], [-4.31, 0.09, 35.07], [-13.97, -6.8, 35.07], [-1.59, 0.39, 35.07], [-1.83, 2.52, 35.07], [-14.82, -4.82, 35.07], [-3.1, 6.65, 35.07], [-15.91, -0.66, 35.08], [-15.61, -6.99, 33.71], [-12.85, -6.39, 33.63], [-2.77, 0.27, 33.63], [-17.22, -1.22, 33.6], [-16.66, -3.14, 33.59], [-13.25, -4.42, 33.42], [-3.44, 2.2, 33.46], [-16.16, -4.93, 33.4], [-13.76, 1.91, 32.16], [-4.08, 0.01, 32.15], [-14.77, -4.75, 32.16], [-1.93, 2.58, 32.17], [-3.04, 6.57, 32.0], [-15.89, -0.75, 32.01], [-14.08, -6.65, 32.02], [-1.54, 0.58, 32.01], [-17.27, -0.93, 30.77], [-13.46, -4.45, 30.73], [-3.25, 2.23, 30.77], [-15.55, -7.12, 30.62], [-16.11, -5.2, 30.6], [-12.76, -6.4, 30.6], [-2.88, 0.26, 30.54], [-16.71, -3.0, 30.53], [-1.35, 0.72, 29.15], [-14.33, -6.62, 29.15], [-3.99, -0.09, 29.07], [-2.69, 4.42, 29.17], [-11.86, -4.17, 29.09], [-4.81, 1.86, 29.09], [-2.0, 2.67, 29.11], [-14.79, -4.66, 29.13], [-16.73, -2.93, 27.86], [-2.83, 0.38, 27.68], [-12.82, -6.41, 27.77], [-16.09, -5.25, 27.86], [-15.52, -7.16, 27.72], [-3.42, 2.28, 27.68], [-13.44, -4.49, 27.66], [-17.24, -1.03, 27.31], [-1.38, 0.61, 26.49], [-14.16, -6.67, 26.45], [-15.83, -0.53, 26.23], [-3.17, 6.79, 26.29], [-7.65, 1.26, 43.92], [-4.74, 2.01, 43.95], [-5.02, 3.84, 43.76], [-8.26, 3.0, 43.75], [-6.16, 1.58, 42.9], [-4.38, 6.22, 42.38], [-7.92, -3.12, 42.47], [-6.68, 3.53, 42.7], [-7.22, 5.35, 42.26], [-3.94, 4.27, 42.38], [-9.49, 2.98, 42.42], [-5.62, -0.35, 42.38], [-8.02, 3.35, 41.04], [-5.43, 4.01, 41.07], [-3.98, -0.13, 41.04], [-7.15, -0.93, 41.01], [-2.96, 6.52, 41.05], [-9.27, -3.51, 41.06], [-6.45, -2.69, 41.06], [-5.91, 5.99, 41.07], [-5.61, -0.33, 39.66], [-9.53, 2.92, 39.59], [-3.87, 4.26, 39.56], [-4.99, -2.55, 39.55], [-6.66, 3.52, 39.59], [-7.7, -3.11, 39.37], [-4.56, 6.19, 39.41], [-6.16, 1.73, 39.38], [-8.21, 3.24, 38.14], [-5.19, 4.0, 38.13], [-4.78, 1.91, 38.14], [-7.49, 1.25, 38.15], [-6.37, -2.75, 37.98], [-5.89, 5.91, 37.99], [-10.74, 2.67, 38.0], [-2.65, 4.57, 37.98], [-5.05, -2.27, 36.75], [-7.89, -3.13, 36.69], [-4.37, 6.23, 36.73], [-5.55, -0.48, 36.55], [-6.11, 1.45, 36.54], [-9.43, 2.93, 36.52], [-3.97, 4.26, 36.52], [-6.72, 3.67, 36.44], [-2.49, 4.76, 35.07], [-10.98, 2.75, 35.07], [-5.08, 3.85, 35.07], [-8.25, 3.05, 35.07], [-6.27, -2.81, 35.07], [-5.93, 5.83, 35.07], [-7.54, 1.32, 35.07], [-4.81, 2.0, 35.08], [-6.72, 3.67, 33.71], [-3.96, 4.26, 33.63], [-9.43, 2.93, 33.63], [-6.11, 1.45, 33.6], [-5.55, -0.48, 33.59], [-4.37, 6.23, 33.42], [-7.88, -3.13, 33.46], [-5.05, -2.27, 33.4], [-2.65, 4.57, 32.16], [-10.74, 2.67, 32.15], [-5.89, 5.9, 32.16], [-6.38, -2.75, 32.17], [-7.48, 1.24, 32.0], [-4.78, 1.91, 32.01], [-5.19, 4.0, 32.02], [-8.2, 3.24, 32.01], [-6.16, 1.72, 30.75], [-4.55, 6.22, 30.71], [-7.68, -3.06, 30.73], [-6.67, 3.51, 30.55], [-5.0, -2.51, 30.55], [-3.88, 4.27, 30.6], [-9.53, 2.94, 30.52], [-5.63, -0.32, 30.42], [-8.02, 3.39, 29.09], [-5.43, 4.07, 29.08], [-10.63, 2.54, 29.07], [-7.17, -0.91, 28.99], [-2.97, 6.53, 29.16], [-9.29, -3.54, 29.03], [-6.46, -2.65, 28.99], [-5.93, 6.03, 29.01], [-5.62, -0.27, 27.69], [-9.49, 2.94, 27.68], [-3.91, 4.32, 27.79], [-5.03, -2.58, 27.72], [-6.64, 3.57, 27.55], [-7.82, -3.11, 27.33], [-4.35, 6.26, 27.75], [-6.16, 1.73, 27.25], [-8.25, 3.2, 26.38], [-4.86, 3.97, 26.31], [-4.7, 2.09, 26.19], [-7.52, 1.48, 26.04], [-12.09, -4.07, 43.92], [-9.18, -3.31, 43.95], [-9.46, -1.49, 43.76], [-12.7, -2.33, 43.75], [-10.61, -3.74, 42.9], [-8.82, 0.9, 42.38], [-14.59, -0.46, 42.47], [-11.12, -1.8, 42.7], [-11.66, 0.03, 42.26], [-8.38, -1.05, 42.38], [-13.93, -2.35, 42.42], [-12.29, 2.31, 42.38], [-12.46, -1.97, 41.04], [-9.88, -1.32, 41.07], [-10.64, 2.53, 41.04], [-13.81, 1.73, 41.01], [-7.4, 1.19, 41.05], [-15.94, -0.85, 41.06], [-13.11, -0.02, 41.06], [-10.35, 0.66, 41.07], [-12.28, 2.33, 39.66], [-13.97, -2.41, 39.59], [-8.32, -1.07, 39.56], [-11.66, 0.11, 39.55], [-11.11, -1.81, 39.59], [-14.36, -0.44, 39.37], [-9.0, 0.86, 39.41], [-10.61, -3.6, 39.38], [-12.65, -2.09, 38.14], [-9.63, -1.32, 38.13], [-9.22, -3.42, 38.14], [-11.93, -4.08, 38.15], [-13.04, -0.09, 37.98], [-10.33, 0.58, 37.99], [-15.19, -2.66, 38.0], [-7.09, -0.75, 37.98], [-11.72, 0.4, 36.75], [-14.55, -0.46, 36.69], [-8.81, 0.9, 36.73], [-12.22, 2.19, 36.55], [-10.56, -3.88, 36.54], [-13.87, -2.39, 36.52], [-8.41, -1.06, 36.52], [-11.17, -1.66, 36.44], [-6.93, -0.57, 35.07], [-15.42, -2.57, 35.07], [-9.52, -1.48, 35.07], [-12.69, -2.28, 35.07], [-12.93, -0.14, 35.07], [-10.38, 0.5, 35.07], [-11.98, -4.0, 35.07], [-9.25, -3.33, 35.08], [-11.17, -1.66, 33.71], [-8.41, -1.06, 33.63], [-13.88, -2.39, 33.63], [-10.56, -3.88, 33.6], [-12.22, 2.19, 33.59], [-8.81, 0.9, 33.42], [-14.55, -0.47, 33.46], [-11.72, 0.4, 33.4], [-7.1, -0.75, 32.16], [-15.19, -2.66, 32.15], [-10.33, 0.58, 32.16], [-13.04, -0.09, 32.17], [-11.93, -4.08, 32.0], [-9.22, -3.41, 32.01], [-9.63, -1.32, 32.02], [-12.65, -2.09, 32.01], [-10.6, -3.62, 30.77], [-9.0, 0.85, 30.69], [-14.38, -0.47, 30.79], [-11.09, -1.83, 30.55], [-11.65, 0.11, 30.6], [-8.31, -1.07, 30.48], [-13.95, -2.41, 30.58], [-12.27, 2.33, 30.48], [-12.5, -2.03, 29.15], [-9.83, -1.38, 29.07], [-15.09, -2.8, 29.13], [-13.82, 1.71, 29.16], [-7.41, 1.21, 29.02], [-15.89, -0.83, 29.16], [-13.1, -0.04, 29.1], [-10.34, 0.66, 29.07], [-12.3, 2.26, 27.74], [-13.92, -2.34, 27.75], [-8.43, -1.04, 27.62], [-11.61, -0.1, 27.98], [-11.13, -1.93, 27.54], [-14.61, -0.48, 27.78], [-8.84, 0.94, 27.6], [-10.68, -3.8, 27.31], [-12.69, -2.37, 26.36], [-9.65, -1.54, 26.19], [-9.31, -3.51, 26.06], [-12.11, -4.24, 26.21]], "largest_force_eV_per_A": 0.037}, "notes_on_the_results": {"warnings": ["RbLaSe₂'s bare levels, and so the dipole, are those of its partly filled plane, and may be far from a real surface's. So may the line-up, where the crystals hardly bond.", "Li₃NbO₄'s bare levels, and so the dipole, are those of its partly filled plane, and may be far from a real surface's. So may the line-up, where the crystals hardly bond.", "The joined cell has rearranged, moving an atom of Se in RbLaSe₂ by 2.4 Å, and another search could end elsewhere.", "The crystals have begun to react or mix, and the values include that. These atoms have lost at least half of their shortest bonds to their own crystal, and are bonded to the other: 1 Se of RbLaSe₂ (from Rb to Li)."]}, "run_times": ["structure search with the learned potential PET-MAD and D3 (368 atoms): 982 s on 16 vCPUs (AMD EPYC).", "r²SCAN+rVV10 potentials and edges of a bulk crystal in our DFT code, 2 runs (4 to 32 atoms): 5 to 9 s each on 16 vCPUs (AMD EPYC).", "HSE06 band edges of a bulk crystal in our DFT code (4 atoms): 10 s on 16 vCPUs (AMD EPYC).", "HSE06 band edges of a bulk crystal in our DFT code (32 atoms): 17 s on 60 vCPUs (AMD EPYC).", "r²SCAN+rVV10 relaxation of a slab in our DFT code, 5 runs (80 to 368 atoms): 222 to 2,868 s each on 16 vCPUs (Intel Xeon).", "r²SCAN+rVV10 single point of a slab in our DFT code, 2 runs (368 atoms): 412 to 593 s each on 60 vCPUs (Intel Xeon).", "r²SCAN+rVV10 single point of a slab in our DFT code, 3 runs (80 to 288 atoms): 99 to 196 s each on 16 vCPUs (AMD EPYC, Intel Xeon)."]}